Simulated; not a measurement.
{"formula": "Ca2Tc3O8", "space_group": "C2/m", "property": "a calculation that gave no result", "of": {"calculation": "magnetocrystalline anisotropy", "settings": {"functional": "r2SCAN", "self-consistent": false}}, "method": {"name": "magnetocrystalline anisotropy, for the crystal as relaxed in r²SCAN", "program": "dft"}, "notes": ["The remaining notes are on the crystal's structure and ground state.", "r²SCAN can choose the wrong magnetic order, or give one to a crystal that really has none."], "caution": "The crystal's structure or ground state is in some doubt; see the notes after the results.", "structure": {"cell": {"a": 11.542, "b": 5.802, "c": 5.261, "beta": 111.24}, "sites": [["Ca", "4i", 0.2658, 0, 0.8247], ["Tc", "2a", 0, 0, 0], ["Tc", "4h", 0, 0.285, 0.5], ["O", "4i", 0.0935, 0, 0.4107], ["O", "4i", 0.3788, 0, 0.5481], ["O", "8j", 0.1048, 0.2332, 0.8948]], "relaxed_in": "r²SCAN", "starting_structure": "a guess, made by putting other elements into another crystal's structure, and relaxing or resizing it with learned potentials"}, "ground_state": {"method": "r²SCAN", "program": "dft", "energy_above_hull_meV_per_atom": 29, "magnetic_order": "antiferromagnetic"}, "notes_on_the_results": {"notes": ["The anisotropy is not settled, since second variation couldn't be solved, and self-consistent runs alone aren't made for an order of so low a symmetry. The finest k-mesh has 32 points, with a smearing of 0.05 eV.", "The remaining notes are on the crystal's structure and ground state.", "Without a U, the gap in r²SCAN of a compound with moments on an open d shell can be several times too narrow."]}, "run_times": {"this_calculation": ["r²SCAN single point with force-theorem magnetic anisotropy, stopped by an error (26 atoms, 32 k-points, spin-polarised): 45 s on 16 vCPUs (Intel Xeon).", "r²SCAN single point (26 atoms, 32 k-points, spin-polarised): 33 s on 16 vCPUs (Intel Xeon).", "pymatgen, Ewald sums of magnetic dipoles: 2 s on 4 vCPUs (AMD EPYC).", "Together these used 21 vCPU-minutes."]}}